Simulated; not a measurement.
{"material": "P4₂/mnm SnO₂(100) on I4/mmm SrO₂(001)", "family": "junctions of semiconductors and insulators", "design": {"substrate": "SrO2", "film": "SnO2", "fit": 1}, "method": "One abrupt interface between two stoichiometric slabs in vacuum, at 0 K, with the film strained to the substrate. Indices are on the axes of each space group's standard setting. Each crystal was relaxed beforehand in r²SCAN+rVV10 in VASP. The learned potential PET-MAD ranked its faces and endings, and with D3 chose the arrangement, and but for magnetic metals and some other magnets set the film's thinning and inner displacements and each slab's far face, which DFT holds as they are. r²SCAN+rVV10 in our DFT code (PAW, 480 eV, dipole correction) relaxed up to 6 Å on each side of the interface, and the same atoms of each slab alone, for up to three pairs of endings. The values are those of the pair with the highest work of separation less the cost of its two cuts, which is the potential's less what the bare slabs gain in DFT. Band edges are those of the unstrained bulk crystals in HSE06, plus any spin–orbit shift from r²SCAN in VASP, lined up by the atoms' potentials in each slab's middle, and followed to the interface along any field there.", "check_against_measurements": {"summary": "The valence offsets were compared with published measurements on 103 pairs, whatever face was measured, and the conduction offsets on 40, many of them derived from measured gaps. They were 0.91 and 0.93 eV off (root mean square). Half of the valence offsets were within 0.38 eV, but 19 missed by over 1 eV, and the worst by 3.9 eV. Sorted afterwards, those with a face that is said to be made neutral by a partly filled plane, or with a warning of a field, did no better than predicting no change, and those with a gap of over 6 eV were about 1.2 eV off. The work and the dipole are unchecked. About a fifth of the library was added after this comparison: most of its magnets, ordered alloys and semimetals, every crystal of over 24 atoms, and those with Pr, Nd or a noble gas.", "properties": {"valence offset": {"bar": "missed, with a mean error in a change of 0.92 eV, against a bar of 0.35 and 1.76 for predicting no change", "least_change_taken_as_resolved": "0.95 eV"}, "conduction offset": {"bar": "missed, with a mean error in a change of 0.70 eV, against a bar of 0.35 and 1.42 for predicting no change", "least_change_taken_as_resolved": "0.95 eV"}}}, "known_limit": "Our DFT code often warns that a k-mesh, which is shifted off Γ, lacks the crystal's symmetry. For 107 bulk crystals with that warning, the HSE06 gaps were within 0.1 eV of VASP's. Its effect on the slabs is untested.", "warnings": ["Nothing tests how far the two crystals would react in time, or whether this interface could be grown. Other faces, endings or oxygen contents can give very different values."], "caution": "Some of these results are doubtful; see the notes after them.", "substrate": {"formula": "SrO2", "space_group": "I4/mmm", "lattice_lengths_A": [3.532, 3.532, 6.64], "face": "(001)", "cells_in_the_ending": 1, "outer_planes_before_relaxing": "O, Sr at 0.7 Å, O at 1.5 Å", "on_the_relaxed_bare_face": "each element's outermost atom lies at a depth of 0.0 Å for O and 0.8 Å for Sr", "hse06_gap_eV": 4.7, "r2scan_rvv10_gap_without_spin_orbit_coupling_eV": 3.46, "spin_orbit_coupling_included": true, "bare_ionisation_energy_eV": 5.97, "bare_electron_affinity_eV": 1.27}, "film": {"formula": "SnO2", "space_group": "P4_2/mnm", "lattice_lengths_A": [4.752, 4.752, 3.205], "face": "(100)", "cells_in_the_ending": 1, "outer_planes_before_relaxing": "O, Sn at 0.9 Å, O at 1.8 Å, O at 2.4 Å", "on_the_relaxed_bare_face": "each element's outermost atom lies at a depth of 0.0 Å for O and 1.0 Å for Sn", "note": "The lattice lengths are the unstrained crystal's, and the bare levels the strained film's.", "hse06_gap_eV": 2.85, "r2scan_rvv10_gap_without_spin_orbit_coupling_eV": 1.75, "spin_orbit_coupling_included": true, "bare_ionisation_energy_eV": 9.33, "bare_electron_affinity_eV": 6.47}, "fit": "5 cells of SnO₂(100) on 6 of SrO₂(001), with [012] along [120], in 74.8 Å² and 228 atoms; the film is strained by −0.3% and −1.4% in the plane and +1.2% along its normal", "values": {"valence_offset_eV": -2.39, "conduction_offset_eV": -4.24, "work_of_separation_J_per_m2": 0.35, "shortest_distance_across_A": 2.54, "interface_dipole_eV": 0.97, "alignment": "staggered (type II), with the lower conduction edge in SnO₂ and the higher valence edge in SrO₂"}, "standard_errors": {"valence_offset_eV": 0.2, "conduction_offset_eV": 0.2, "interface_dipole_eV": 0.2}, "definitions": {"valence_offset_eV": "The film's valence edge less the substrate's.", "conduction_offset_eV": "The film's conduction edge less the substrate's.", "work_of_separation_J_per_m2": "The energy to part the interface into two relaxed slabs, with the film still strained.", "shortest_distance_across_A": "The shortest distance between an atom of the substrate and one of the film.", "interface_dipole_eV": "How far joining raises the film's levels against the substrate's, from where a common vacuum level puts them.", "standard_errors": "Rough allowances for tied endings, a field in a slab, charge in r²SCAN's bands or a semimetal's gap on the k-mesh. They aren't statistical, and leave out the method's own error."}, "search": ["the learned potential PET-MAD, with D3's dispersion, relaxed 32 placings, and has a work of separation of 0.48 J/m² for this one", "SrO₂ ends, before relaxing and in one cell of its face, in O, Sr at 0.7 Å, O at 1.5 Å", "SnO₂ ends, before relaxing and in one cell of its face, in O, Sn at 0.9 Å, O at 1.8 Å, O at 2.4 Å"], "other_endings": [], "bonding": "shortest distance across 2.54 Å (O–O, the film's atom first); contacts within 1.17 times their covalent radii and 0.7 Å of both atoms' shortest: O–Sr 4.0 per nm² at 2.76–2.99 Å", "structure": {"cell_A": [[3.532, 7.063, 0.0], [-7.063, 7.063, 0.0], [0.0, 0.0, 53.76]], "symbols": "O Sr O O Sr O O Sr O O Sr O O Sr O O Sr O O Sr O O Sr O O Sr O O Sr O O Sr O O Sr O O Sr O O Sr O O Sr O O Sr O O Sr O O Sr O O Sr O O Sr O O Sr O O Sr O O Sr O O Sr O O Sr O O Sr O O Sr O O Sr O O Sr O O Sr O O Sr O O Sr O O Sr O O Sr O O Sr O O Sr O O Sn O O Sn O O Sn O O Sn O O Sn O O Sn O O Sn O O Sn O O Sn O O Sn O O Sn O O Sn O O Sn O O Sn O O Sn O O Sn O O Sn O O Sn O O Sn O O Sn O O Sn O O Sn O O Sn O O Sn O O Sn O O Sn O O Sn O O Sn O O Sn O O Sn O O Sn O O Sn O O Sn O O Sn O O Sn O O Sn O O Sn O O Sn O O Sn O O Sn O", "substrate_atoms": 108, "positions_from_the_learned_potential_A": [[-0.0, 7.06, 7.2], [-1.77, 5.29, 8.0], [-0.0, 7.06, 8.71], [-1.78, 5.3, 10.56], [-0.0, 10.6, 11.31], [-1.77, 5.3, 12.05], [-3.53, 3.53, 13.87], [-1.77, 5.3, 14.62], [-3.53, 3.53, 15.37], [-1.77, 5.3, 17.19], [-3.53, 3.53, 17.94], [-1.77, 5.3, 18.69], [-3.53, 3.53, 20.51], [-1.78, 5.28, 21.26], [-0.01, 10.58, 22.0], [-1.94, 5.23, 23.75], [-3.54, 3.55, 24.87], [-1.75, 5.34, 25.22], [-0.0, 10.59, 7.2], [-1.77, 8.82, 8.0], [-0.0, 10.59, 8.71], [-1.78, 8.83, 10.56], [-3.54, 7.06, 11.31], [-1.77, 8.83, 12.05], [-3.53, 7.06, 13.87], [-1.77, 8.83, 14.62], [-3.53, 7.06, 15.37], [-1.77, 8.83, 17.19], [-3.53, 7.06, 17.94], [-1.77, 8.83, 18.69], [-3.53, 7.06, 20.51], [-1.76, 8.84, 21.3], [-3.52, 7.04, 21.99], [-1.62, 8.87, 23.83], [-3.58, 7.09, 24.49], [-1.77, 8.74, 25.31], [-3.54, 7.06, 7.2], [-1.77, 12.35, 8.0], [-3.53, 7.06, 8.71], [-1.78, 12.37, 10.56], [-3.54, 10.6, 11.31], [-1.77, 12.36, 12.05], [-3.53, 10.6, 13.87], [-1.77, 12.36, 14.62], [-3.53, 10.6, 15.37], [-1.77, 12.36, 17.19], [-3.53, 10.6, 17.94], [-1.77, 12.36, 18.69], [-3.53, 10.6, 20.51], [-1.78, 12.36, 21.34], [-3.51, 10.58, 22.0], [-1.97, 12.5, 24.01], [-3.49, 10.58, 24.76], [-5.23, 5.32, 25.48], [-3.54, 10.59, 7.2], [-5.3, 8.82, 8.0], [-3.53, 10.59, 8.71], [-5.31, 8.83, 10.56], [3.53, 7.06, 11.31], [-5.3, 8.83, 12.05], [0.0, 0.0, 13.87], [-5.3, 8.83, 14.62], [0.0, 0.0, 15.37], [-5.3, 8.83, 17.19], [0.0, 0.0, 17.94], [-5.3, 8.83, 18.69], [0.0, 0.0, 20.51], [-5.31, 8.82, 21.29], [-7.05, 7.07, 22.0], [-5.08, 9.03, 23.73], [3.43, 7.01, 25.24], [-5.36, 8.8, 25.16], [3.53, 7.06, 7.2], [1.76, 5.29, 8.0], [-3.53, 14.12, 8.71], [1.76, 5.3, 10.56], [-0.0, 3.53, 11.31], [1.77, 5.3, 12.05], [0.0, 3.53, 13.87], [1.77, 5.3, 14.62], [0.0, 3.53, 15.37], [1.77, 5.3, 17.19], [0.0, 3.53, 17.94], [1.77, 5.3, 18.69], [0.0, 3.53, 20.51], [1.8, 5.29, 21.34], [-0.02, 3.54, 21.99], [1.75, 5.29, 23.89], [-0.01, 3.51, 24.52], [1.71, 5.16, 25.37], [-0.0, 3.52, 7.2], [1.76, 8.82, 8.0], [-0.0, 3.53, 8.71], [1.76, 8.83, 10.56], [-0.0, 7.06, 11.31], [1.77, 8.83, 12.05], [0.0, 7.06, 13.87], [1.77, 8.83, 14.62], [0.0, 7.06, 15.37], [1.77, 8.83, 17.19], [0.0, 7.06, 17.94], [1.77, 8.83, 18.69], [0.0, 7.06, 20.51], [1.77, 8.81, 21.33], [0.0, 7.04, 21.99], [-1.61, 1.63, 23.95], [0.01, 7.03, 24.54], [1.7, 8.87, 25.42], [-1.24, 2.55, 46.56], [0.6, 9.45, 45.51], [-2.01, 4.09, 44.66], [1.2, 8.26, 43.97], [-0.48, 1.03, 43.09], [-3.59, 3.71, 42.19], [-1.12, 2.3, 41.61], [0.58, 9.5, 40.7], [-1.95, 3.97, 39.77], [1.22, 8.21, 39.22], [-0.48, 1.02, 38.29], [-3.6, 3.72, 37.36], [-1.12, 2.31, 36.82], [0.58, 9.5, 35.89], [-1.95, 3.97, 34.96], [1.22, 8.21, 34.42], [-0.48, 1.02, 33.49], [-3.6, 3.73, 32.54], [-1.12, 2.28, 31.96], [0.56, 9.51, 31.1], [-1.98, 4.0, 30.17], [1.14, 8.33, 29.53], [-0.49, 1.02, 28.77], [-3.7, 3.93, 27.56], [-3.36, 6.79, 46.56], [-5.05, 6.63, 45.51], [-4.13, 8.33, 44.66], [-4.45, 5.44, 43.97], [-2.6, 5.26, 43.09], [-5.71, 7.95, 42.19], [-3.24, 6.54, 41.61], [-5.07, 6.67, 40.7], [-4.07, 8.21, 39.77], [-4.43, 5.38, 39.22], [-2.6, 5.26, 38.29], [-5.72, 7.96, 37.36], [-3.24, 6.55, 36.82], [-5.07, 6.67, 35.89], [-4.07, 8.21, 34.96], [-4.43, 5.38, 34.42], [-2.6, 5.26, 33.49], [-5.71, 7.96, 32.53], [-3.22, 6.52, 31.94], [-5.06, 6.67, 31.07], [-4.09, 8.23, 30.1], [-4.48, 5.5, 29.45], [-2.55, 5.18, 28.65], [-5.93, 8.23, 27.62], [1.58, 3.96, 46.56], [-0.1, 3.8, 45.51], [0.81, 5.51, 44.66], [0.49, 2.61, 43.97], [-4.72, 9.5, 43.09], [-0.76, 5.12, 42.19], [1.71, 3.71, 41.61], [-0.13, 3.85, 40.7], [0.87, 5.38, 39.77], [0.52, 2.56, 39.22], [-4.72, 9.49, 38.29], [-0.77, 5.13, 37.36], [1.7, 3.72, 36.82], [-0.13, 3.85, 35.89], [0.87, 5.38, 34.96], [0.52, 2.56, 34.42], [-4.72, 9.49, 33.49], [-0.78, 5.14, 32.55], [1.7, 3.7, 31.99], [-0.13, 3.86, 31.12], [0.87, 5.42, 30.21], [0.46, 2.71, 29.53], [-4.73, 9.48, 28.65], [-0.82, 5.32, 27.65], [-0.54, 8.2, 46.56], [-2.22, 8.04, 45.51], [-1.31, 9.74, 44.66], [-1.63, 6.85, 43.97], [0.22, 6.68, 43.09], [-2.88, 9.36, 42.19], [-0.41, 7.95, 41.61], [-2.24, 8.08, 40.7], [-1.25, 9.62, 39.77], [-1.6, 6.8, 39.22], [0.23, 6.67, 38.29], [-2.89, 9.37, 37.36], [-0.42, 7.96, 36.82], [-2.24, 8.08, 35.89], [-1.25, 9.62, 34.96], [-1.6, 6.8, 34.42], [0.23, 6.67, 33.49], [-2.89, 9.38, 32.52], [-0.42, 7.94, 31.96], [-2.25, 8.09, 31.06], [-1.27, 9.65, 30.11], [-1.66, 6.92, 29.47], [0.27, 6.6, 28.71], [-3.17, 9.87, 27.44], [-2.66, 12.44, 46.56], [-4.34, 12.28, 45.51], [-3.43, 13.98, 44.66], [-3.75, 11.09, 43.97], [-1.89, 10.91, 43.09], [2.06, 6.54, 42.19], [-2.53, 12.19, 41.61], [-4.36, 12.32, 40.7], [-3.36, 13.86, 39.77], [-3.72, 11.03, 39.22], [-1.89, 10.91, 38.29], [2.05, 6.55, 37.36], [-2.54, 12.2, 36.82], [-4.36, 12.32, 35.89], [-3.36, 13.86, 34.96], [-3.72, 11.03, 34.42], [-1.89, 10.91, 33.49], [2.05, 6.55, 32.55], [-2.5, 12.18, 31.97], [-4.35, 12.31, 31.13], [-3.38, 13.88, 30.19], [-3.77, 11.12, 29.56], [-1.89, 10.89, 28.64], [1.97, 6.83, 27.62]], "relaxed_positions_A": [[-0.0, 7.06, 7.2], [-1.77, 5.29, 8.0], [-0.0, 7.06, 8.71], [-1.78, 5.3, 10.56], [-0.0, 10.6, 11.31], [-1.77, 5.3, 12.05], [-3.53, 3.53, 13.87], [-1.77, 5.3, 14.62], [-3.53, 3.53, 15.37], [-1.77, 5.3, 17.19], [-3.53, 3.53, 17.94], [-1.77, 5.3, 18.69], [-3.53, 3.53, 20.51], [-1.78, 5.29, 21.25], [-0.01, 10.59, 22.0], [-1.9, 5.26, 23.77], [-3.54, 3.54, 24.79], [-1.74, 5.34, 25.25], [-0.0, 10.59, 7.2], [-1.77, 8.82, 8.0], [-0.0, 10.59, 8.71], [-1.78, 8.83, 10.56], [-3.54, 7.06, 11.31], [-1.77, 8.83, 12.05], [-3.53, 7.06, 13.87], [-1.77, 8.83, 14.62], [-3.53, 7.06, 15.37], [-1.77, 8.83, 17.19], [-3.53, 7.06, 17.94], [-1.77, 8.83, 18.69], [-3.53, 7.06, 20.51], [-1.76, 8.84, 21.27], [-3.54, 7.06, 21.99], [-1.67, 8.83, 23.83], [-3.56, 7.09, 24.46], [-1.76, 8.74, 25.31], [-3.54, 7.06, 7.2], [-1.77, 12.35, 8.0], [-3.53, 7.06, 8.71], [-1.78, 12.37, 10.56], [-3.54, 10.6, 11.31], [-1.77, 12.36, 12.05], [-3.53, 10.6, 13.87], [-1.77, 12.36, 14.62], [-3.53, 10.6, 15.37], [-1.77, 12.36, 17.19], [-3.53, 10.6, 17.94], [-1.77, 12.36, 18.69], [-3.53, 10.6, 20.51], [-1.77, 12.36, 21.3], [-3.5, 10.6, 22.0], [-1.9, 12.44, 23.99], [-3.49, 10.56, 24.66], [-5.23, 5.31, 25.48], [-3.54, 10.59, 7.2], [-5.3, 8.82, 8.0], [-3.53, 10.59, 8.71], [-5.31, 8.83, 10.56], [3.53, 7.06, 11.31], [-5.3, 8.83, 12.05], [0.0, 0.0, 13.87], [-5.3, 8.83, 14.62], [0.0, 0.0, 15.37], [-5.3, 8.83, 17.19], [0.0, 0.0, 17.94], [-5.3, 8.83, 18.69], [0.0, 0.0, 20.51], [-5.31, 8.83, 21.27], [-7.06, 7.07, 22.0], [-5.17, 8.97, 23.75], [3.46, 7.02, 25.0], [-5.36, 8.81, 25.21], [3.53, 7.06, 7.2], [1.76, 5.29, 8.0], [-3.53, 14.12, 8.71], [1.76, 5.3, 10.56], [-0.0, 3.53, 11.31], [1.77, 5.3, 12.05], [0.0, 3.53, 13.87], [1.77, 5.3, 14.62], [0.0, 3.53, 15.37], [1.77, 5.3, 17.19], [0.0, 3.53, 17.94], [1.77, 5.3, 18.69], [0.0, 3.53, 20.51], [1.79, 5.29, 21.29], [-0.02, 3.54, 21.99], [1.78, 5.28, 23.86], [-0.01, 3.53, 24.49], [1.73, 5.19, 25.35], [-0.0, 3.52, 7.2], [1.76, 8.82, 8.0], [-0.0, 3.53, 8.71], [1.76, 8.83, 10.56], [-0.0, 7.06, 11.31], [1.77, 8.83, 12.05], [0.0, 7.06, 13.87], [1.77, 8.83, 14.62], [0.0, 7.06, 15.37], [1.77, 8.83, 17.19], [0.0, 7.06, 17.94], [1.77, 8.83, 18.69], [0.0, 7.06, 20.51], [1.77, 8.82, 21.3], [0.01, 7.05, 21.99], [-1.67, 1.68, 23.94], [0.01, 7.04, 24.49], [1.72, 8.87, 25.43], [-1.25, 2.56, 46.48], [0.59, 9.46, 45.44], [-2.02, 4.1, 44.58], [1.19, 8.28, 43.9], [-0.49, 1.04, 43.02], [-3.6, 3.72, 42.11], [-1.13, 2.31, 41.53], [0.57, 9.51, 40.62], [-1.96, 3.98, 39.69], [1.22, 8.22, 39.15], [-0.49, 1.03, 38.22], [-3.6, 3.73, 37.28], [-1.13, 2.32, 36.74], [0.57, 9.51, 35.81], [-1.96, 3.98, 34.88], [1.22, 8.22, 34.34], [-0.49, 1.03, 33.41], [-3.6, 3.72, 32.49], [-1.13, 2.3, 31.91], [0.55, 9.52, 31.01], [-2.0, 4.04, 30.13], [1.14, 8.34, 29.45], [-0.49, 1.01, 28.67], [-3.68, 3.9, 27.52], [-3.37, 6.8, 46.48], [-5.06, 6.64, 45.44], [-4.14, 8.34, 44.58], [-4.46, 5.45, 43.9], [-2.61, 5.28, 43.02], [-5.72, 7.96, 42.11], [-3.25, 6.55, 41.53], [-5.08, 6.68, 40.62], [-4.08, 8.22, 39.69], [-4.43, 5.39, 39.15], [-2.61, 5.27, 38.22], [-5.72, 7.97, 37.28], [-3.25, 6.56, 36.74], [-5.08, 6.68, 35.81], [-4.08, 8.22, 34.88], [-4.43, 5.39, 34.34], [-2.61, 5.27, 33.41], [-5.71, 7.96, 32.48], [-3.23, 6.54, 31.89], [-5.07, 6.68, 30.99], [-4.1, 8.27, 30.07], [-4.48, 5.51, 29.39], [-2.55, 5.19, 28.57], [-5.87, 8.13, 27.61], [1.57, 3.97, 46.48], [-0.11, 3.81, 45.44], [0.8, 5.52, 44.58], [0.48, 2.63, 43.9], [-4.73, 9.51, 43.02], [-0.77, 5.13, 42.11], [1.7, 3.72, 41.53], [-0.13, 3.86, 40.62], [0.87, 5.39, 39.69], [0.51, 2.57, 39.15], [-4.73, 9.51, 38.22], [-0.78, 5.14, 37.28], [1.69, 3.73, 36.74], [-0.13, 3.86, 35.81], [0.87, 5.39, 34.88], [0.51, 2.57, 34.34], [-4.73, 9.51, 33.41], [-0.78, 5.14, 32.5], [1.69, 3.71, 31.93], [-0.14, 3.87, 31.03], [0.85, 5.45, 30.17], [0.44, 2.72, 29.44], [-4.74, 9.49, 28.57], [-0.78, 5.24, 27.64], [-0.55, 8.21, 46.48], [-2.23, 8.05, 45.44], [-1.32, 9.75, 44.58], [-1.64, 6.86, 43.9], [0.22, 6.69, 43.02], [-2.89, 9.37, 42.11], [-0.42, 7.96, 41.53], [-2.25, 8.09, 40.62], [-1.25, 9.63, 39.69], [-1.61, 6.81, 39.15], [0.22, 6.68, 38.22], [-2.9, 9.38, 37.28], [-0.43, 7.97, 36.74], [-2.25, 8.09, 35.81], [-1.25, 9.63, 34.88], [-1.61, 6.81, 34.34], [0.22, 6.68, 33.41], [-2.89, 9.38, 32.47], [-0.43, 7.95, 31.9], [-2.26, 8.1, 30.98], [-1.29, 9.68, 30.06], [-1.67, 6.94, 29.38], [0.27, 6.61, 28.63], [-3.15, 9.83, 27.4], [-2.67, 12.45, 46.48], [-4.35, 12.29, 45.44], [-3.43, 13.99, 44.58], [-3.76, 11.1, 43.9], [-1.9, 10.93, 43.02], [2.05, 6.55, 42.11], [-2.54, 12.2, 41.53], [-4.37, 12.33, 40.62], [-3.37, 13.87, 39.69], [-3.73, 11.04, 39.15], [-1.9, 10.92, 38.22], [2.05, 6.56, 37.28], [-2.54, 12.21, 36.74], [-4.37, 12.33, 35.81], [-3.37, 13.87, 34.88], [-3.73, 11.04, 34.34], [-1.9, 10.92, 33.41], [2.05, 6.54, 32.51], [-2.51, 12.19, 31.92], [-4.36, 12.32, 31.04], [-3.4, 13.92, 30.15], [-3.78, 11.14, 29.49], [-1.89, 10.91, 28.55], [1.98, 6.78, 27.58]], "largest_force_eV_per_A": 0.061}, "notes_on_the_results": {"warnings": ["The slab of SnO₂ carries a field, by which its levels are put 0.15 eV lower at the interface than in its middle. The values are less sure for that.", "In r²SCAN's narrower gaps the two crystals' bands overlap, so charge that passes between them may make the offsets too small."]}, "run_times": ["structure search with the learned potential PET-MAD and D3 (228 atoms): 569 s on 16 vCPUs (AMD EPYC).", "r²SCAN+rVV10 potentials and edges of a bulk crystal in our DFT code, 2 runs (3 to 6 atoms): 6 to 7 s each on 16 vCPUs (Intel Xeon).", "HSE06 band edges of a bulk crystal in our DFT code, 2 runs (3 to 6 atoms): 5 to 8 s each on 16 vCPUs (AMD EPYC, Intel Xeon).", "r²SCAN+rVV10 relaxation of a slab in our DFT code, 3 runs (108 to 228 atoms): 61 to 610 s each on 16 vCPUs (AMD EPYC).", "r²SCAN+rVV10 single point of a slab in our DFT code, 3 runs (108 to 228 atoms): 62 to 413 s each on 16 vCPUs (AMD EPYC)."]}